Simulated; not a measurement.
{"series": "Diffusion of Cu along grain boundaries of Co (hcp)", "what_changes": "the boundary", "about": "These values are gathered from the members' own records, and the series may have further members that aren't given here. A pair of members is compared in the methods that have both. The methods disagree on it if two put it in opposite orders, each by more than any stated margin, and it's otherwise too close to tell if one is within that margin. Signs are counted likewise. A percentage is null where the mean size is within the margin. Agreement between methods doesn't show that they're right.", "quantities": [{"quantity": "activation energy in the easiest direction, in eV", "methods_and_checks": ["Each activation energy counts from the lowest state in its own cell, so a boundary that binds the mover can have a higher one than the crystal and still carry more. H, B, C, N and O were made to travel only as interstitials. This sort missed its lab check, of activation energies in metals. Differences between guests in one metal were off by 0.41 eV, or 148% of their measured size. Differences between metals' self-diffusion were off by 0.50 eV, or 54% of their measured size. Most guests' measurements are of the triple product, which includes segregation, and were compared with the route's top over the guest in the perfect crystal. The median of three of our higher-energy boundaries stood for a polycrystal. Each was taken in its easiest direction, though a real polycrystal needs the harder ones too."], "members": [{"member": "(10-11)[1-210] symmetric tilt boundary"}, {"member": "(11-21)[1-100] symmetric tilt boundary"}, {"member": "(10-13)[1-210] symmetric tilt boundary"}, {"member": "(10-12)[1-210] symmetric tilt boundary"}, {"member": "(11-22)[1-100] symmetric tilt boundary"}, {"member": "Σ7 (21-30)[0001] symmetric tilt boundary"}, {"member": "Σ13 (31-40)[0001] symmetric tilt boundary"}]}, {"quantity": "segregation energy of the lowest state, in eV (negative where it's bound)", "methods_and_checks": ["Each activation energy counts from the lowest state in its own cell, so a boundary that binds the mover can have a higher one than the crystal and still carry more. H, B, C, N and O were made to travel only as interstitials. This sort missed its lab check, of activation energies in metals. Differences between guests in one metal were off by 0.41 eV, or 148% of their measured size. Differences between metals' self-diffusion were off by 0.50 eV, or 54% of their measured size. Most guests' measurements are of the triple product, which includes segregation, and were compared with the route's top over the guest in the perfect crystal. The median of three of our higher-energy boundaries stood for a polycrystal. Each was taken in its easiest direction, though a real polycrystal needs the harder ones too."], "members": [{"member": "(10-11)[1-210] symmetric tilt boundary"}, {"member": "(11-21)[1-100] symmetric tilt boundary"}, {"member": "(10-13)[1-210] symmetric tilt boundary"}, {"member": "(10-12)[1-210] symmetric tilt boundary"}, {"member": "(11-22)[1-100] symmetric tilt boundary"}, {"member": "Σ7 (21-30)[0001] symmetric tilt boundary"}, {"member": "Σ13 (31-40)[0001] symmetric tilt boundary"}]}, {"quantity": "activation energy in the easiest direction less the perfect crystal's, in eV", "methods_and_checks": ["Each activation energy counts from the lowest state in its own cell, so a boundary that binds the mover can have a higher one than the crystal and still carry more. H, B, C, N and O were made to travel only as interstitials. This sort missed its lab check, of activation energies in metals. Differences between guests in one metal were off by 0.41 eV, or 148% of their measured size. Differences between metals' self-diffusion were off by 0.50 eV, or 54% of their measured size. Most guests' measurements are of the triple product, which includes segregation, and were compared with the route's top over the guest in the perfect crystal. The median of three of our higher-energy boundaries stood for a polycrystal. Each was taken in its easiest direction, though a real polycrystal needs the harder ones too."], "members": [{"member": "(10-11)[1-210] symmetric tilt boundary"}, {"member": "(11-21)[1-100] symmetric tilt boundary"}, {"member": "(10-13)[1-210] symmetric tilt boundary"}, {"member": "(10-12)[1-210] symmetric tilt boundary"}, {"member": "(11-22)[1-100] symmetric tilt boundary"}, {"member": "Σ7 (21-30)[0001] symmetric tilt boundary"}, {"member": "Σ13 (31-40)[0001] symmetric tilt boundary"}]}, {"quantity": "activation energy of that mover's dilute flux in the easiest direction less the perfect crystal's, in eV (with the segregation energy counted)", "methods_and_checks": ["Each activation energy counts from the lowest state in its own cell, so a boundary that binds the mover can have a higher one than the crystal and still carry more. H, B, C, N and O were made to travel only as interstitials. This sort missed its lab check, of activation energies in metals. Differences between guests in one metal were off by 0.41 eV, or 148% of their measured size. Differences between metals' self-diffusion were off by 0.50 eV, or 54% of their measured size. Most guests' measurements are of the triple product, which includes segregation, and were compared with the route's top over the guest in the perfect crystal. The median of three of our higher-energy boundaries stood for a polycrystal. Each was taken in its easiest direction, though a real polycrystal needs the harder ones too."], "members": [{"member": "(10-11)[1-210] symmetric tilt boundary"}, {"member": "(11-21)[1-100] symmetric tilt boundary"}, {"member": "(10-13)[1-210] symmetric tilt boundary"}, {"member": "(10-12)[1-210] symmetric tilt boundary"}, {"member": "(11-22)[1-100] symmetric tilt boundary"}, {"member": "Σ7 (21-30)[0001] symmetric tilt boundary"}, {"member": "Σ13 (31-40)[0001] symmetric tilt boundary"}]}]}